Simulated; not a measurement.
{"formula": "Fr2Rb3IO6", "space_group": "C2/m", "property": "relaxed structure and formation energy", "method": {"name": "r²SCAN", "program": "dft", "known_error": "On oxides and halides in our tests, it missed measured formation enthalpies by 0.07 eV per atom and volumes by 1% on average."}, "notes": ["A learned potential took the relaxation's first steps, and DFT finished it. No distortion of lower symmetry was looked for, except any that an order of spins or orbitals brings, so the crystal may be unstable against one.", "The values with spin–orbit coupling rest on a further run, with no atom moved. All the others leave it out.", "The hull is built from a list of measured and predicted phases of these elements, in the same method. Most of those were relaxed by a learned potential and then loosely by DFT, which in a few left the potential's cell as it was.", "A label such as Rb1 counts that element's sites, in the structure's order.", "Our list of phases has no other structure of this formula, so none was compared.", "Nearly all the compounds of Fr from which the hull is built are copies of like elements' compounds, so a missing competing phase is likelier than usual.", "Francium has no stable isotope, so this crystal is radioactive.", "The gap in r²SCAN is typically 20 to 30% too narrow, by our tests."], "structure": {"cell": {"a": 6.846, "b": 11.772, "c": 6.85, "beta": 112.46}, "sites": [["Fr", "4g", 0, 0.3247, 0], ["Rb", "2a", 0, 0, 0], ["Rb", "4h", 0, 0.1656, 0.5], ["I", "2d", 0, 0.5, 0.5], ["O", "4i", 0.3377, 0, 0.6744], ["O", "8j", 0.1812, 0.3852, 0.6752]], "relaxed_in": "r²SCAN", "before_relaxation": {"source": "a guess, made by putting other elements into another crystal's structure, with its cell estimated from like compounds, by learned potentials and a fit to DFT's volumes", "space_group": "C2/m", "cell": {"a": 6.847, "b": 11.867, "c": 6.809, "beta": 111.69}, "sites": [["Fr", "4g", 0, 0.326, 0], ["Rb", "2a", 0, 0, 0], ["Rb", "4h", 0, 0.1659, 0.5], ["I", "2d", 0, 0.5, 0.5], ["O", "4i", 0.3318, 0, 0.6771], ["O", "8j", 0.1814, 0.3839, 0.6791]]}}, "values": {"formation_energy_eV_per_atom": -1.258, "energy_above_hull_meV_per_atom": 0, "band_gap_eV": 2.13, "gap_is_direct": false, "least_direct_gap_eV": 2.16, "density_g_per_cm3": 6.02, "volume_Å3_per_atom": 21.26, "magnetic_order": "none", "formation_energy_with_spin_orbit_eV_per_atom": -1.254, "band_gap_with_spin_orbit_eV": 2.14, "least_direct_gap_with_spin_orbit_eV": 2.17, "dimensions_of_bonding": 3, "is_polar": false, "nearest_neighbours_Å": {"I–O": 1.92, "Rb–O": 2.8, "Fr–O": 2.93}, "neighbours": {"Fr": "6 O (2 at 2.93, 2 at 3.02 and 2 at 3.48 Å)", "Rb1": "4 O at 2.80 Å [RbO₄, flat, with angles of 58, 122 and 180°]", "Rb2": "6 O (2 at 2.91, 2 at 2.92 and 2 at 2.93 Å)", "I": "6 O at 1.92 Å [IO₆ octahedron]", "O1": "1 I at 1.92 Å, 2 Rb at 2.91 Å and 2 Fr at 2.93 Å", "O2": "1 I at 1.92 Å, 3 Rb (1 at 2.80, 1 at 2.92 and 1 at 2.93 Å) and 2 Fr at 3.02 and 3.48 Å"}, "shortest_distances_of_other_pairs_Å": {"Fr–Rb": 3.81, "Fr–Fr": 3.85, "Rb–Rb": 3.9}, "lowest_mixture_of_other_formulas": [{"formula": "Rb5IO6", "space_group": "C2/m", "share_of_atoms": 0.6, "formation_energy_eV_per_atom": -1.295, "structure_is_by_analogy": true}, {"formula": "Fr5O6I", "space_group": "C2/m", "share_of_atoms": 0.4, "formation_energy_eV_per_atom": -1.191, "structure_is_by_analogy": true}], "energy_above_that_mixture_meV_per_atom": -5}, "notes_on_the_results": {"notes": ["The formation energy is relative to bcc Fr (a calculated form, as the solid has never been made), bcc Rb, solid I₂ and O₂ molecules.", "The relaxed crystal is itself among the listed phases, one built by analogy with a form of Cs₂Rb₃IO₆.", "No moments survive from a start with parallel spins.", "The band gap is indirect, from the zone-boundary point k = (0, 0, 0.5) to Γ. The least direct gap lies at Γ. Here k is in the reciprocal axes of the conventional cell."]}, "run_times": {"relaxation_and_ground_state": ["The learned potential PET-MAD, first guess at the structure, which DFT may not use (12 atoms): 13 s on 4 vCPUs (AMD EPYC).", "r²SCAN single point, 3 runs (12 atoms): from 9 s (3×3×3 k-mesh) to 22 s (36 k-points, spin-polarised) on 4 vCPUs (AMD EPYC), summing to 50 s.", "r²SCAN relaxation (12 atoms, 36 k-points, 6 steps): 1.7 min on 4 vCPUs (Intel Xeon).", "r²SCAN single point with band energies (12 atoms, 32 k-points, bands at 69 k-points): 7 s on 16 vCPUs (AMD EPYC).", "r²SCAN single point with band energies (12 atoms, 32 k-points, bands at 20 k-points): 18 s on 4 vCPUs (Intel Xeon).", "r²SCAN+SOC single point with band energies (12 atoms, 3×3×3 k-mesh, bands at 11 k-points): 25 s on 16 vCPUs (AMD EPYC).", "Together these used 21 vCPU-minutes."]}}